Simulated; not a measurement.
{"property": "ideal shear strength", "host": "BN", "host_structure": "zinc-blende", "load": "shear on (1 1 1) along [1 1 -2]", "series": ["Ideal strengths of zinc-blende BN", "The ideal strength of zinc-blende crystals in shear on (1 1 1) along [1 1 -2]"], "definition": "The crystal's (1 1 1) planes, whose normal is z, are sheared evenly towards [1 1 -2], which is x, with its atoms and the other five stresses relaxed. The ideal strength is the first peak of the true stress against the engineering strain, along a path that keeps the cell's periodicity and the symmetry that the load leaves. It is an upper bound for a crystal with no defects, and real ones usually fail far below it.", "method": "r²SCAN, PBEsol and RPBE each relaxed the crystal and followed its own path, in VASP 6.6.1 (a patched build), in a cell of 2 atoms with 21,952 k-points and Gaussian smearing of 0.1 eV. All values are from plane waves to 600 eV and the PAW datasets B_GW and N_GW_new. Stresses were corrected for the basis's Pulay stress. An optimiser of ours relaxed whatever the load's symmetry leaves free, until what was left should change the stress by about 1% or 0.02 GPa, though a point, even the peak, can be some 6% high where the crystal is about to give way. The highest point was then nudged, within that symmetry, and relaxed again more tightly. A fall of under 2% or 0.03 GPa isn't counted as a peak. The peak is the highest calculated point, so its strain can be off by half a step, and its stress can be about 2% low. HSE06 is a single point at r²SCAN's peak, on 512 k-points. Its stress is the slope of its energy along that path, with r²SCAN's change to the finer mesh added, so it only estimates its own peak. The runs had no spin. r²SCAN's path was tested near its highest stress, and further back if it was unstable there. The test took the phonons by finite displacements (Phonopy), at the 16 wavevectors of a supercell of 32 atoms with 192 k-points, and long waves in every direction from the elastic constants under that stress. It misses instabilities at other wavevectors, and any that has healed by that strain. Wavevectors are in the conventional cell's reciprocal vectors. Gaps are those on the k-mesh. There is no spin–orbit coupling, zero-point motion or temperature.", "known_errors": "On the cases calculated so far, the main method missed its check against published measurements, most of them taken from abstracts or at second hand: a crystal's lowest limit in shear differed from the stress at an indenter's first pop-in by 38% (1.9 GPa) at the median of 22 crystals, and was the higher in 12, and the order was right in 83% of the pairs whose measurements differ by over 30%. In a sample of cases, a finer k-mesh with less smearing moved most peaks by under 1%, but several metals' by up to 7%. Where a curve pauses, the mesh can also decide whether that pause counts as the first peak, and so change the value severalfold. Single points in a second code, our DFT code, on the same structures gave most peak stresses within 2%, and all over 1 GPa within 6%. Where PBEsol's peak was estimated in the same way as HSE06's, as a test, it missed that functional's own by 1% at the median, but by over 10% in a few cases.", "peak_stress_GPa": {"r2SCAN": 67.1, "PBEsol": 67.7, "RPBE": 64.5, "HSE06": 72.7}, "agreement": "The methods span 8.2 GPa, or 12% of their mean size.", "strain_at_the_peak_percent": {"r2SCAN": 31.5, "PBEsol": 35.0, "RPBE": 34.1}, "how_the_path_ends": {"r2SCAN and PBEsol": "The stress passes through a smooth peak.", "RPBE": "The stress falls steeply or the crystal gives way between the peak and a strain of 35.0%."}, "earlier_instability": "In r²SCAN no tested phonon or long wave is clearly unstable at a strain of 30.6%, where the stress is 100% of its highest.", "peak_stress_over_modulus_under_this_load_r2SCAN": 0.186, "unstrained_crystal": {"space_group": "F-43m (216)", "conventional_cell_to_which_the_indices_refer": {"r2SCAN": {"a_ang": 3.61}, "PBEsol": {"a_ang": 3.606}, "RPBE": {"a_ang": 3.643}}, "modulus_under_this_load_from_the_elastic_constants_r2SCAN_GPa": 361, "the_same_from_a_parabola_through_the_path's_first_three_points_r2SCAN_GPa": 361, "structure_r2SCAN": {"cell_ang": [[-0.737, 1.276, 2.084], [-0.737, -1.276, 2.084], [1.474, 0.0, 2.084]], "atoms_ang": ["B 0.000 0.000 0.000", "N 0.000 0.000 1.563"]}}, "path_r2SCAN": {"columns": ["strain_percent", "stress_GPa", "energy_meV_per_atom", "volume_change_percent", "strain_along_z_percent", "the_B–N_bond_that_stretches_most_ang", "gap_eV"], "rows": ["0.0 | 0.0 | 0.0 | 0.0 | 0.0 | 1.563 | 4.98", "1.4 | 4.97 | 1.3 | 0.0 | 0.0 | 1.568 | 4.78", "3.5 | 12.1 | 7.9 | 0.0 | 0.0 | 1.576 | 4.47", "7.0 | 23.1 | 30.8 | 0.1 | 0.2 | 1.589 | 3.96", "10.5 | 32.9 | 67.2 | 0.2 | 0.3 | 1.602 | 3.48", "14.0 | 41.4 | 115.7 | 0.3 | 0.5 | 1.615 | 3.02", "17.5 | 48.8 | 174.8 | 0.4 | 0.8 | 1.628 | 2.59", "21.0 | 55.1 | 242.8 | 0.5 | 1.0 | 1.643 | 2.2", "24.5 | 60.2 | 318.2 | 0.7 | 1.3 | 1.658 | 1.85", "28.0 | 64.3 | 399.3 | 0.9 | 1.6 | 1.675 | 1.53", "30.6 | 66.9 | 463.8 | 1.0 | 2.0 | 1.683 | 1.31", "31.5 | 67.1 | 483.2 | 1.2 | 1.8 | 1.702 | 1.26", "32.4 | 66.3 | 500.3 | 1.6 | 1.7 | 1.736 | 1.22"]}, "tests_of_stability_r2SCAN": {"columns": ["strain_percent", "lowest_phonon", "stiffness_of_the_softest_long_wave_GPa"], "rows": ["30.6 | 13.96 THz at q = (0, 0.5, -0.5) | 50.4"]}, "path_PBEsol_strain_percent_and_stress_GPa": "0.0 0.0; 1.4 4.73; 3.5 11.5; 7.0 22.0; 10.5 31.3; 14.0 39.5; 17.5 46.6; 21.0 52.7; 24.5 57.8; 28.0 62.0; 31.5 65.3; 35.0 67.7; 35.9 67.7", "path_RPBE_strain_percent_and_stress_GPa": "0.0 0.0; 1.4 4.6; 3.5 11.2; 7.0 21.4; 10.5 30.5; 14.0 38.5; 17.5 45.4; 21.0 51.2; 24.5 56.0; 28.0 59.9; 31.5 62.9; 33.2 64.0; 34.1 64.5", "at_the_highest_stress_r2SCAN": {"space_group": "Cm (8)", "stresses_xx_yy_zz_yz_xz_xy_GPa_tension_positive": [-0.01, 0.03, -0.15, 0.0, 67.1, 0.0], "bonds_in_the_cell_with_their_lengths_unstrained_and_here_ang": ["1 B–N: 1.56 to 1.70", "1 B–N: 1.56 to 1.64", "2 B–N: 1.56 to 1.51"], "structure": {"cell_ang": [[-0.059, 1.306, 2.122], [-0.059, -1.306, 2.122], [2.088, 0.0, 2.122]], "atoms_ang": ["B 0.008 0.000 0.009", "N 0.484 0.000 1.583"]}}, "gaps_there_on_HSE06's_mesh_eV": {"HSE06": 1.99, "r2SCAN": 1.26}, "run_times": ["r²SCAN relaxation of the crystal, in VASP (2 atoms): 62 s on 16 vCPUs (AMD EPYC).", "r²SCAN relaxations along the path, in VASP, 5 runs (2 atoms): 1,239 to 2,349 s each on 16 vCPUs (AMD EPYC, Intel Xeon).", "HSE06 single point at the peak, in VASP (2 atoms): 148 s on 32 vCPUs (AMD EPYC).", "r²SCAN single point at the peak, in VASP (2 atoms): 10 s on 16 vCPUs (AMD EPYC).", "r²SCAN phonons and stiffness of the unstrained crystal, in VASP (32 atoms): 944 s on 32 vCPUs (Intel Xeon).", "r²SCAN phonons and stiffness of the strained crystal, in VASP (32 atoms): 2,116 s on 32 vCPUs (AMD EPYC).", "PBEsol relaxation of the crystal, in VASP (2 atoms): 21 s on 16 vCPUs (AMD EPYC).", "PBEsol relaxations along the path, in VASP, 2 runs (2 atoms): 1,030 to 1,324 s each on 16 vCPUs (AMD EPYC).", "RPBE relaxation of the crystal, in VASP (2 atoms): 31 s on 16 vCPUs (AMD EPYC).", "RPBE relaxations along the path, in VASP, 4 runs (2 atoms): 657 to 1,467 s each on 16 vCPUs (AMD EPYC)."]}